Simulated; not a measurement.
{"series": "On the (100) face of a rock-salt oxide, BCl₃ converts the oxide: a metal atom leaves with Cl ligands, and the rest of the reagent stays", "what_changes": "the compound", "about": "These values are gathered from the members' own records, and the series may have further members that aren't given here. A pair of members is compared in the methods that have both. The methods disagree on it if two put it in opposite orders, each by more than any stated margin, and it's otherwise too close to tell if one is within that margin. Signs are counted likewise. A percentage is null where the mean size is within the margin. Agreement between methods doesn't show that they're right.", "quantities": [{"quantity": "the energy of the conversion, in eV", "methods_and_checks": ["A model of a step in thermal atomic layer etching. Materials and reagents are varied systematically, so this pair needn't be a known or workable etch. Each value is the energy of its equation's right side less the left, so a large positive one is a very unfavourable step. What isn't in square brackets is a gas. Each gas is the one written molecule, though some would condense or form dimers, as those of Al and Ga do strongly. A conversion counts from the free reagent and the bare surface, so it includes the binding of all that stays. The merely adsorbed reagent may lie far lower, so a negative value doesn't show that the oxide is etched. Plane-wave PAW DFT, with no zero-point terms. Learned potentials proposed the structures, r²SCAN+rVV10 converged them, and any other method is a single point on those. RPBE has no dispersion term, so can put a state that dispersion binds, as it does a large adsorbed molecule, far too high. This sort of step hasn't been checked against measurements on surfaces. With two or more ligands on the atom, one search alone can miss a far lower form. "], "members": [{"member": "CaO", "note": "[surface] + BCl₃ → [converted surface, 1 Cl] + CaCl₂.", "r²SCAN+rVV10": -1.2, "HSE06-D3(BJ)": -1.19, "rev-vdW-DF2": -1.01, "RPBE": -1.48, "ωB97M-V": -1.29}, {"member": "CoO", "note": "[surface] + BCl₃ → [converted surface, 1 Cl] + CoCl₂. HSE06-D3(BJ) and rev-vdW-DF2 are less sure here.", "r²SCAN+rVV10": -0.67, "HSE06-D3(BJ)": -0.55, "rev-vdW-DF2": -1.28, "RPBE": -1.34}, {"member": "MgO", "note": "[surface] + BCl₃ → [converted surface, 1 Cl] + MgCl₂.", "r²SCAN+rVV10": 0.81, "HSE06-D3(BJ)": 0.86, "rev-vdW-DF2": 0.8, "RPBE": 0.75, "ωB97M-V": 0.64}, {"member": "MnO", "note": "[surface] + BCl₃ → [converted surface, 1 Cl] + MnCl₂. HSE06-D3(BJ) is less sure here.", "r²SCAN+rVV10": -1.24, "HSE06-D3(BJ)": -1.07, "rev-vdW-DF2": -1.67, "RPBE": -1.65, "ωB97M-V": -0.79}, {"member": "NiO", "note": "[surface] + BCl₃ → [converted surface, 1 Cl] + NiCl₂. HSE06-D3(BJ) is less sure here.", "r²SCAN+rVV10": 0.4, "HSE06-D3(BJ)": 0.28, "rev-vdW-DF2": -0.28, "RPBE": -0.34, "ωB97M-V": 0.34}], "agreement": {"margin": 0.03, "all methods but RPBE": {"on_each_member's_sign": {"agree": 4, "disagree": 1}, "on_each_pair's_order": {"agree": 8, "disagree": 2}}, "all methods": {"on_each_member's_sign": {"agree": 4, "disagree": 1}, "on_each_pair's_order": {"agree": 8, "disagree": 2}}, "HSE06-D3(BJ) against r²SCAN+rVV10": {"on_each_member's_sign": {"agree": 5, "disagree": 0}, "on_each_pair's_order": {"agree": 9, "disagree": 1}, "mean_difference": 0.046, "mean_absolute_difference_as_percent_of_the_mean_size": 10.9, "mean_absolute_difference_in_changes_between_members_as_percent_of_their_mean_size": 12.1}, "rev-vdW-DF2 against r²SCAN+rVV10": {"on_each_member's_sign": {"agree": 4, "disagree": 1}, "on_each_pair's_order": {"agree": 9, "disagree": 1}, "mean_difference": -0.308, "mean_absolute_difference_as_percent_of_the_mean_size": 44.4, "mean_absolute_difference_in_changes_between_members_as_percent_of_their_mean_size": 41.1}, "ωB97M-V against r²SCAN+rVV10": {"on_each_member's_sign": {"agree": 4, "disagree": 0}, "on_each_pair's_order": {"agree": 5, "disagree": 1}, "mean_difference": 0.0325, "mean_absolute_difference_as_percent_of_the_mean_size": 21.1, "mean_absolute_difference_in_changes_between_members_as_percent_of_their_mean_size": 24.4}, "RPBE against r²SCAN+rVV10": {"on_each_member's_sign": {"agree": 4, "disagree": 1}, "on_each_pair's_order": {"agree": 10, "disagree": 0}, "mean_difference": -0.432, "mean_absolute_difference_as_percent_of_the_mean_size": 50.0, "mean_absolute_difference_in_changes_between_members_as_percent_of_their_mean_size": 30.7}}}]}